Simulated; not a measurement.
{"film": "amorphous In–Ga oxide (In:Ga = 1:1)", "defect": "one added O", "series": "Added O atoms in amorphous In–Ga oxide (In:Ga = 1:1), from site to site", "method": "Plane-wave PAW DFT in our DFT code, at the one k-point (¼, ¼, ¼) and at the film's own fixed lattice. r²SCAN found the structures, with the middle of a smooth cutoff at 330 eV in the searches and then at 540 eV. HSE06, DD-PBE0 and HISS are single points at those structures, at 510 eV. DD-PBE0 has 1/ε∞ = 0.275 of exact exchange, by the film's calculated ε∞, and HISS is a double range-separated hybrid. An even number of electrons was relaxed without spin, and then tested for a lower magnetic state in r²SCAN, but in the hybrids only at a peroxide's saddles with a narrow gap. \"HSE06, relaxed\" is no single point, but has each structure converged again in HSE06. At each charge DFT relaxed starting structures about the site. Where a first round of those gave a form of the wanted sort, with an even number of electrons, a learned potential proposed more. The lowest form of that sort was taken, which needn't be the lowest in the cell. Where hops were searched, it then settled, step by step, into any lower minimum that it reaches with its charge kept, either over less than 0.2 eV or, if that minimum is no hop away, by a way no higher than its lowest hop. The film wasn't annealed about it. At −2 the added O is an oxide ion like the rest, and is taken to be the one that is left over when all O are matched to the perfect film's sites by the least movement. At 0 two O are bonded, as a peroxide. The first starts lay within about 3.5 Å of the chosen O, and were followed wherever they relaxed to. The charge −1, which has one hole within 4.2 Å of the added O, was searched from their forms. A single hole counts as trapped if two atoms have at least 0.45 of its spin in r²SCAN, by Hirshfeld's moments. r²SCAN tends to spread a hole, and to distort the film too little about it. It may find none where a hybrid would, and the hybrids' single points may bind one too weakly. That, or a missed form, would make the correlation energy U too low. So a hole was also relaxed in HSE06 directly, with the metals pushed back from one O near the defect, and the spin set there. It began from r²SCAN's lowest minimum, or from the form with no hole, and r²SCAN's starts may include its result. In \"HSE06, relaxed\", levels and comparisons between sites take the lower of the two forms, unless that hole went over 4.2 Å away. Where it's over 0.1 eV the lower, those comparisons leave out the other methods' values that involve this charge, as a film's means always do. They leave out those values in every method where HSE06's hole didn't stay at the defect, and r²SCAN's lies over 0.2 eV above one that spread or went elsewhere. A hop moves the defect by over 1.5 Å, or changes which anions are bonded to each other. It keeps its charge all the way, and in r²SCAN has a barrier back of at least 0.15 eV. Ways on which the charge leaves for a band weren't aimed at, and don't count. An oxide ion often moves by pushing on the next, so any O within 3 Å of it may make that move. But where the spare's own place moves no more than 1.5 Å, it's called a rearrangement, and isn't ranked among the ion's hops. A peroxide's paths were searched without spin, so a lower one on which its two holes part would be missed. A hop's barrier is r²SCAN's highest saddle over the start, with no zero-point energy or correction for images. Where it has several, those within 0.1 eV of that one were tested too, and some lower ones, as where its prefactor is large. So was every saddle at which a peroxide's bond is over 1.6 Å long, or shared with a third O, as the hybrids raise those. Its rate adds the waiting time over any of them that lengthens the wait by a quarter or more in some method. An untested one may still be the slowest. A rate is along that one way, and counts no time in any minimum but the start. A hop's end may fall further. A single hop may be undone, so these aren't the activation energies of diffusion. Climbing-image nudged elastic bands (NEBs) ran towards the likeliest neighbouring minima. A saddle was sought at each hump, and any that converged was relaxed down both sides, until saddles, or NEBs with no hump, joined the two ends, or a few rounds had run. The lowest hops found are given, with each sort of end in turn. Rates are from harmonic transition-state theory with quantum modes and no thermal expansion, times Skodje and Truhlar's tunnelling factor for a parabolic barrier. A prefactor is one saddle's rate divided by exp(−barrier/kT), so it includes the zero-point energy, which the barrier leaves out. Every method's rate has r²SCAN's prefactor, in which any other mode within 15 cm⁻¹ of zero counts as 15. The modes are the whole cell's, at the lower cutoff. Structures and charges are r²SCAN's. A way that was still unjoined after a few rounds of NEBs was dropped, unless those put it under every joined hop, in which case more were run. In, Ga and Zn count as bonded to O, F or N within 2.65, 2.35 and 2.5 Å, and to Cl within 0.35 more. Two anions are bonded within 2.1 Å, or 2.3 with Cl. A metal's count of O leaves out an added O₂. Its bond to O is broken or made if it passes that length by 0.15 Å on both sides.", "film's_making": "The film is modelled by 8 cubic, periodic and stoichiometric cells of 180 atoms, with no surface and no hydrogen of their own. A learned potential cooled each from a melt, at 10 K/ps from 1,900 to 700 K, at no pressure. r²SCAN relaxed the cells to zero pressure, though a cube keeps a shear stress of about 1 GPa, and aged them: it put a vacancy (neutral, and +2) or a proton at each O, or a hydride beside each metal atom, relaxed, undid that and relaxed again, and kept any form that was over 0.04 eV lower with no O–O or metal–metal bond. A wider search can still find lower ones. A sputtered or ALD film isn't made so, and its structure may differ.", "known_errors": "At 14 sites of seven such defects in two compositions, r²SCAN's search was repeated with about twice the starts and paths. Two, of F and Cl in an O's place, found lower starts and hadn't ended. Of the others' 14 lowest barriers, eight stayed within 0.05 eV, and six fell, by 3 to 23%, so a lower hop is often missed. Converged again in cells four times as large, in r²SCAN at the lower cutoff, 13 barriers moved by 0.06 eV (root mean square; 4% of their mean), and one of them by about 20%. Another, which moves 26 atoms, didn't converge there. At the same structures, 94 r²SCAN barriers, none of them O₂'s, differed in VASP by 0.05 eV (root mean square; 4% of their mean), and the oxide ion's by 9%. Against the RPA at the same structures, 131 barriers of F, Cl, N₂ and the oxide ion differed by 8% in r²SCAN, 4% in HSE06, 5% in DD-PBE0 and 14% in HISS (root mean squares, over their mean of 1.3 eV). But 31 of a peroxide were on average 5% under the RPA's in r²SCAN, and 28% over it in HSE06, 33% in DD-PBE0 and 55% in HISS. These defects' prefactors weren't tested, and nor was the harmonic approximation.", "lab_check": "We know of no measured barrier or rate that is surely this defect's, so these values are unchecked.", "cell": {"atoms": "In36 Ga36 O108", "side_Å": 13.23, "film's_density_g/cm³": 6.02}, "site": "cell 6, site 79, an O that was chosen at random, apart from its cell's others", "charges": [{"charge": "−2", "start": {"it_is": "an oxide ion", "its_anions": [{"atom": "O", "its_metals_(and_how_many_O_each_has)": "Ga at 1.91 Å (5 O), In at 2.06 Å (5 O), In at 2.07 Å (6 O)", "Bader_charge_e": -1.3}]}, "other_charges'_lowest_forms,_with_electrons_at_the_conduction_edge": {"0": {"away_Å": 4.8, "over_this_start,_with_that_move_but_no_barrier_eV": {"r²SCAN": 1.84, "HSE06": 1.99, "DD-PBE0": 2.77, "HISS": 2.63, "HSE06, relaxed": 2.03}}, "−1": {"away_Å": 0.3, "over_this_start,_with_that_move_but_no_barrier_eV": {"r²SCAN": 1.27, "HSE06": 1.54, "DD-PBE0": 1.93, "HISS": 1.91, "HSE06, relaxed": 1.55}}}, "search": "64 relaxations at neighbouring places, 22 NEBs and 29 saddles, some of which may be the same", "hops": [{"hop": "the spare oxide ion moves on", "the_spare's_place_moves,_whichever_O_takes_it,_by_Å": 5.3, "saddles_on_the_way": 1, "film's_change": {"furthest_move": "O by 1.58 Å", "move_over_0.5_Å": "5 O", "bonds_broken": "3 In–O and 1 Ga–O", "bonds_made": "4 In–O and 1 Ga–O"}, "saddle": {"its_unstable_mode_moves_most": "O", "moving_O's_metals": "Ga at 1.97 Å (5 O), In at 2.08 Å (5 O), In at 2.15 Å (5 O)", "atoms_within_3.5_Å_of_the_moving_O_xyz": "O 0.00 0.00 0.00; Ga 1.24 0.55 1.43; In -1.02 0.94 -1.56; In -1.13 -1.30 1.29; O 0.74 -1.06 2.20; Ga 1.51 -1.57 -1.33; O -0.19 -1.59 -2.01; O 2.40 1.51 0.30; O -0.17 2.81 -0.71; O 0.24 1.97 2.20; O -2.41 0.21 1.88; O 2.86 -1.25 -0.19; Ga -1.64 1.85 2.24; Ga 1.62 2.96 -0.46; O -2.32 -2.50 -0.12; O -2.74 -0.23 -2.16", "imaginary_wavenumber_cm⁻¹": 70}, "end": {"it_is": "an oxide ion", "its_anions": [{"atom": "O", "its_metals_(and_how_many_O_each_has)": "Ga at 1.91 Å (5 O), In at 2.07 Å (5 O), In at 2.19 Å (6 O)", "Bader_charge_e": -1.31}]}, "end_over_the_start_eV": {"r²SCAN": 0.18, "HSE06": 0.17, "DD-PBE0": 0.17, "HISS": 0.18, "HSE06, relaxed": 0.16}, "barrier_eV": {"r²SCAN": 0.35, "HSE06": 0.33, "DD-PBE0": 0.33, "HISS": 0.3, "HSE06, relaxed": 0.33}, "barrier's_range_across_methods": {"eV": 0.05, "percent_of_their_mean": 14}, "zero-point_change_eV": 0.01, "rates": {"100 °C": {"prefactor_THz": 2.3, "log10_of_the_rate_per_second": {"r²SCAN": 7.6, "HSE06": 7.9, "DD-PBE0": 7.9, "HISS": 8.3, "HSE06, relaxed": 7.9}, "range_in_decades": 0.6}, "250 °C": {"prefactor_THz": 2.5, "log10_of_the_rate_per_second": {"r²SCAN": 9.0, "HSE06": 9.2, "DD-PBE0": 9.2, "HISS": 9.5, "HSE06, relaxed": 9.2}, "range_in_decades": 0.5}, "400 °C": {"prefactor_THz": 2.6, "log10_of_the_rate_per_second": {"r²SCAN": 9.8, "HSE06": 9.9, "DD-PBE0": 10.0, "HISS": 10.1, "HSE06, relaxed": 9.9}, "range_in_decades": 0.4}}}, {"hop": "the spare oxide ion moves on", "the_spare's_place_moves,_whichever_O_takes_it,_by_Å": 6.37, "saddles_on_the_way": 2, "film's_change": {"furthest_move": "O by 2.55 Å", "move_over_0.5_Å": "5 O", "bonds_broken": "6 In–O and 2 Ga–O", "bonds_made": "5 In–O and 2 Ga–O"}, "saddle": {"its_unstable_mode_moves_most": "O", "moving_O's_metals": "Ga at 1.89 Å (5 O), In at 2.06 Å (6 O)", "atoms_within_3.5_Å_of_the_moving_O_xyz": "O 0.00 0.00 0.00; Ga 1.42 1.14 -0.52; In -1.15 -1.03 -1.36; Ga 1.46 -0.98 1.64; Ga -1.48 -0.02 1.91; O 2.55 -0.19 0.37; O 0.34 0.18 2.56; Ga -1.51 2.11 -0.23; O -1.96 -1.52 0.88; O 0.04 2.36 -1.18; O -2.46 0.76 -1.52; O -2.49 1.43 1.20; O -0.14 -3.07 -1.08; O 2.17 1.29 -2.19; O 2.21 2.42 0.67; O 0.85 -2.73 1.87", "imaginary_wavenumber_cm⁻¹": 110}, "end": {"it_is": "an oxide ion", "its_anions": [{"atom": "O", "its_metals_(and_how_many_O_each_has)": "Ga at 1.93 Å (6 O), Ga at 2.07 Å (5 O), In at 2.11 Å (6 O), In at 2.27 Å (7 O)", "Bader_charge_e": -1.32}]}, "end_over_the_start_eV": {"r²SCAN": 0.55, "HSE06": 0.41, "DD-PBE0": 0.39, "HISS": 0.31, "HSE06, relaxed": 0.38}, "barrier_eV": {"r²SCAN": 0.82, "HSE06": 0.74, "DD-PBE0": 0.73, "HISS": 0.71, "HSE06, relaxed": 0.73}, "barrier's_range_across_methods": {"eV": 0.11, "percent_of_their_mean": 14}, "zero-point_change_eV": 0.02, "rates": {"100 °C": {"prefactor_THz": 6.9, "log10_of_the_rate_per_second": {"r²SCAN": 1.8, "HSE06": 2.9, "DD-PBE0": 3.0, "HISS": 3.2, "HSE06, relaxed": 3.0}, "range_in_decades": 1.4}, "250 °C": {"prefactor_THz": 8.1, "log10_of_the_rate_per_second": {"r²SCAN": 5.0, "HSE06": 5.8, "DD-PBE0": 5.9, "HISS": 6.0, "HSE06, relaxed": 5.9}, "range_in_decades": 1.0}, "400 °C": {"prefactor_THz": 8.6, "log10_of_the_rate_per_second": {"r²SCAN": 6.8, "HSE06": 7.4, "DD-PBE0": 7.5, "HISS": 7.6, "HSE06, relaxed": 7.5}, "range_in_decades": 0.8}}}], "barriers_of_the_other_hops_that_were_found,_in_r²SCAN_at_the_lower_cutoff_eV": [0.9, 1.22], "notes": ["While its hops were searched, it settled 0.13 eV under the first search's lowest form, in r²SCAN, and they start from there."]}, {"charge": "0", "start": {"it_is": "a peroxide ion", "bonds": ["O–O at 1.471 Å"], "its_anions": [{"atom": "O", "its_metals_(and_how_many_O_each_has)": "In at 2.17 Å (6 O), In at 2.19 Å (6 O)", "Bader_charge_e": -0.71}, {"atom": "O", "its_metals_(and_how_many_O_each_has)": "Ga at 1.96 Å (4 O), Ga at 2.20 Å (5 O), In at 2.29 Å (5 O)", "Bader_charge_e": -0.75}]}, "other_charges'_lowest_forms,_with_electrons_at_the_conduction_edge": {"−1": {"away_Å": 4.7, "over_this_start,_with_that_move_but_no_barrier_eV": {"r²SCAN": -0.57, "HSE06": -0.46, "DD-PBE0": -0.84, "HISS": -0.72, "HSE06, relaxed": -0.48}}, "−2": {"away_Å": 4.8, "over_this_start,_with_that_move_but_no_barrier_eV": {"r²SCAN": -1.84, "HSE06": -1.99, "DD-PBE0": -2.77, "HISS": -2.63, "HSE06, relaxed": -2.03}}}, "search": "36 relaxations at neighbouring places, 19 NEBs and 24 saddles, some of which may be the same", "hops": [{"hop": "the O–O bond passes to another pair of O", "saddles_on_the_way": 1, "film's_change": {"furthest_move": "O by 1.01 Å", "move_over_0.5_Å": "1 O"}, "saddle": {"its_unstable_mode_moves_most": "O", "bonds": ["O–O at 1.749 Å", "O–O at 2.041 Å"], "its_anions": [{"atom": "O", "its_metals_(and_how_many_O_each_has)": "Ga at 1.96 Å (5 O), Ga at 1.98 Å (5 O), In at 2.31 Å (6 O), In at 2.45 Å (6 O)", "Bader_charge_e": -0.98}, {"atom": "O", "its_metals_(and_how_many_O_each_has)": "In at 2.13 Å (6 O), In at 2.14 Å (6 O)", "Bader_charge_e": -0.67}, {"atom": "O", "its_metals_(and_how_many_O_each_has)": "Ga at 1.88 Å (4 O), Ga at 1.99 Å (5 O), In at 2.17 Å (5 O)", "Bader_charge_e": -1.16}], "moving_O's_metals": "In at 2.13 Å (6 O), In at 2.14 Å (6 O)", "atoms_within_3.5_Å_of_the_moving_O_xyz": "O 0.00 0.00 0.00; O -1.62 0.48 -0.47; O 1.90 -0.61 0.44; In -0.94 0.31 1.89; In -0.12 -0.07 -2.13; Ga 1.53 -2.30 -0.29; O 1.16 -1.81 -2.05; O -0.46 2.41 1.70; O -1.94 -2.10 -1.11; In 2.85 0.79 -0.91; O 1.56 1.13 -2.44; Ga 2.36 0.41 2.08; O 0.82 0.35 3.05; O 2.39 1.99 0.74; O 0.26 -3.20 0.63; Ga -2.41 2.21 -0.01; Ga -3.18 -0.63 -0.97; O -1.15 -1.48 2.86; In 0.63 3.38 0.19; O -1.01 3.09 -1.16", "imaginary_wavenumber_cm⁻¹": 280}, "end": {"it_is": "a peroxide ion", "bonds": ["O–O at 1.501 Å"], "its_anions": [{"atom": "O", "its_metals_(and_how_many_O_each_has)": "Ga at 1.96 Å (5 O), Ga at 1.97 Å (5 O), In at 2.34 Å (6 O)", "Bader_charge_e": -0.79}, {"atom": "O", "its_metals_(and_how_many_O_each_has)": "In at 2.13 Å (5 O), In at 2.15 Å (6 O)", "Bader_charge_e": -0.67}]}, "end_over_the_start_eV": {"r²SCAN": 0.83, "HSE06": 0.89, "DD-PBE0": 0.91, "HISS": 1.0, "HSE06, relaxed": 0.88}, "barrier_eV": {"r²SCAN": 1.03, "HSE06": 1.37, "DD-PBE0": 1.43, "HISS": 1.68, "HSE06, relaxed": 1.38}, "barrier's_range_across_methods": {"eV": 0.66, "percent_of_their_mean": 48}, "zero-point_change_eV": -0.06, "rates": {"100 °C": {"prefactor_THz": 140.0, "log10_of_the_rate_per_second": {"r²SCAN": 0.3, "HSE06": -4.3, "DD-PBE0": -5.2, "HISS": -8.6, "HSE06, relaxed": -4.5}, "range_in_decades": 8.9}, "250 °C": {"prefactor_THz": 100.0, "log10_of_the_rate_per_second": {"r²SCAN": 4.1, "HSE06": 0.9, "DD-PBE0": 0.3, "HISS": -2.2, "HSE06, relaxed": 0.7}, "range_in_decades": 6.3}, "400 °C": {"prefactor_THz": 93.0, "log10_of_the_rate_per_second": {"r²SCAN": 6.3, "HSE06": 3.7, "DD-PBE0": 3.3, "HISS": 1.4, "HSE06, relaxed": 3.6}, "range_in_decades": 4.9}}}], "barriers_of_the_other_hops_that_were_found,_in_r²SCAN_at_the_lower_cutoff_eV": [1.37, 1.7, 1.83, 1.93, 2.2, 2.32], "notes": ["In r²SCAN, HSE06, DD-PBE0, HISS and relaxed HSE06, another charge's lowest form lies under the top of every hop that was found, so it may sooner change its charge in a film that has free electrons. Doing so in place may take more."]}], "note_on_the_runs": "A run of rough relaxations has up to four, with the time of all and the steps of the longest.", "run_times": ["rough r²SCAN relaxations of a search, in our DFT code, 27 runs (181 atoms): 270 to 2,461 s each on 4 vCPUs (AMD EPYC, Intel Xeon).", "rough r²SCAN bands, with their saddles and descents, in our DFT code, 41 runs (181 atoms): 543 to 10,313 s each on 4 vCPUs (AMD EPYC, Intel Xeon).", "r²SCAN saddle search and single point, in our DFT code, 3 runs (181 atoms): 385 to 531 s each on 8 vCPUs (Intel Xeon).", "single points in HSE06, DD-PBE0, HISS, with the search for lower states, in our DFT code, 6 runs (181 atoms): 42 to 48 s each on one H100.", "HSE06 saddle search and single point, in our DFT code, 2 runs (181 atoms): 33 to 43 s each on one H100.", "r²SCAN relaxation and single point, in our DFT code, 3 runs (181 atoms): 178 to 769 s each on 8 vCPUs (AMD EPYC, Intel Xeon).", "HSE06 relaxation and single point, in our DFT code, 2 runs (181 atoms): 26 to 28 s each on one H100.", "the whole cell's rough r²SCAN force constants, by finite differences, in our DFT code, 5 runs (181 atoms): 218 to 302 s each on one H100.", "HSE06 saddle search and single point, in our DFT code (181 atoms): 838 s on 16 vCPUs (AMD EPYC).", "HSE06 relaxation and single point, in our DFT code (181 atoms): 919 s on 16 vCPUs (Intel Xeon)."]}